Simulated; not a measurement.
{"formula": "MnTh2N4", "space_group": "I4/mmm", "property": "magnetic ground state among collinear orders", "method": {"name": "r²SCAN", "program": "dft", "known_error": "On insulators without a U in our tests, it told rightly whether a magnet has a net moment or is an antiferromagnet in 124 of 135, missed measured ordered moments by 0.4 μB on average, and gave an order to 9 of 22 that really have none. Its competing phases and elements may have used any of our builds. Put on one zero, their energies agreed within 0.13 meV per atom in nine of ten, but about one magnetic run in fifty ended in another state."}, "notes": ["The moments are spins alone, and a site's is that within a sphere whose radius is about 0.4 of its atom's shortest bond.", "A label such as N2 counts that element's sites, in the structure's order.", "The values with spin–orbit coupling rest on a further run, with no atom moved and the spins started along c. All the others leave it out."], "caution": "Some of these results are doubtful; see the notes after them.", "values": {"magnetic_order": "antiferromagnetic", "kind_of_order_is_decided_in_this_method": true, "net_moment_μB_per_formula_unit": 0.0, "site_moments_μB": {"Mn": [2.28, -2.28], "N2": [0.06, -0.06]}, "with_spin_orbit": {"sizes_of_spin_moments_μB": {"Mn": 2.28}}, "without_it_on_the_same_k_points": {"sizes_of_spin_moments_μB": {"Mn": 2.28}}, "list_of_orders": [{"order": "the ground state's order (spins opposed in all of the Mn–Mn pairs at 3.83 Å and half at 6.78 Å)", "energy_meV_per_magnetic_atom": -199}, {"order": "spins opposed in half of the Mn–Mn pairs at 3.83 Å and half at 6.78 Å", "energy_meV_per_magnetic_atom": -105}, {"order": "parallel spins", "energy_meV_per_magnetic_atom": 0}, {"order": "spins opposed in none of the Mn–Mn pairs at 3.83 Å and all at 6.78 Å", "energy_meV_per_magnetic_atom": 6.2}]}, "structure": {"cell": {"a": 3.81, "c": 12.493}, "sites": [["Mn", "2a", 0, 0, 0], ["Th", "4e", 0, 0, 0.3607], ["N", "4c", 0, 0.5, 0], ["N", "4e", 0, 0, 0.1713]], "relaxed_in": "r²SCAN", "starting_structure": "a guess, made by putting other elements into another crystal's structure, and relaxing or resizing it with learned potentials"}, "ground_state": {"method": "r²SCAN", "program": "dft", "energy_above_hull_meV_per_atom": 0}, "notes_on_the_results": {"notes": ["By their coarse meshes of k-points, the list's energies can be several meV off.", "Spins are opposed in all of the Mn–Mn pairs at 3.81 Å and in none at 5.39 Å. The spins form alternating (110) layers, 2.7 Å apart. The pairs that N bridges at over 140° are Mn–N–Mn at 3.81 Å (180°), all opposed.", "This is the lowest state found from nine collinear starts. The list's distances and energies, per Mn, are from rougher runs with fewer k-points, on the structure relaxed from parallel spins. With the two compared states relaxed and with the full k-points, this state lies 208 meV per Mn below parallel spins. The list leaves out the state without moments, which lies at +1066.", "Calculated moments can open a gap as narrow as this crystal's in one that is really a metal, as r²SCAN's do in TaSe₂, though a real gap may also be wider."]}}